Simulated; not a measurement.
{"formula": "Ca2YVO6", "space_group": "P2_1/c", "property": "Bader charges", "method": {"name": "r²SCAN, with Bader's analysis of the density", "program": "our DFT code", "known_error": "In our tests on over 100 crystals, our DFT code's and VASP's mean charges of an element differed by 0.01 e in the median, and by about 0.3 e at most, in perchlorates, where our DFT code's match a calculation with all the electrons."}, "notes": ["A Bader charge is not an oxidation state: in a salt it's usually smaller, and in an alloy it also counts how the atoms share the space.", "Our own script averages the atoms' charges, and gives any maximum of the density on a bond between two like atoms of a non-metal or metalloid to those atoms.", "The remaining notes are on the crystal's structure and ground state.", "In our tests on thirteen oxides of pentavalent V, the gap in r²SCAN was from 13% narrower than the measured one to 30% wider, and more often wider."], "values": {"mean_charges_e": {"Ca": 1.59, "Y": 2.19, "V": 2.41, "O": -1.3}, "mean_basin_volumes_Å3": {"Ca": 11.7, "Y": 11.9, "V": 6.2, "O": 13.5}}, "structure": {"cell": {"a": 5.474, "b": 5.692, "c": 9.544, "beta": 124.45}, "sites": [["Ca", "4e", 0.264, 0.0557, 0.7481], ["Y", "2a", 0, 0, 0], ["V", "2d", 0.5, 0, 0.5], ["O", "4e", 0.1702, 0.0392, 0.2732], ["O", "4e", 0.2727, 0.6815, 0.05], ["O", "4e", 0.3837, 0.2238, 0.0601]], "relaxed_in": "r²SCAN", "starting_structure": "a guess, made by putting other elements into a known structure and scaling its cell"}, "ground_state": {"method": "r²SCAN", "program": "our DFT code", "energy_above_hull_meV_per_atom": 111, "magnetic_order": "none"}, "run_times": {"this_property": ["Our DFT code, r²SCAN single point with Bader charges (20 atoms, 160 k-points): 13 s on 16 vCPUs (AMD EPYC)."]}}